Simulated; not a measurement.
{"series": "Ordered monolayers: R = 1H,1H,2H,2H-perfluorohexyl; bare Ru(0001); 2.65 molecules per nm²", "what_changes": "the head", "about": "These values are gathered from the members' own records, and the series may have further members that aren't given here. A pair of members is compared in the methods that have both. The methods disagree on it if two put it in opposite orders, each by more than any stated margin, and it's otherwise too close to tell if one is within that margin. Signs are counted likewise. A percentage is null where the mean size is within the margin. Agreement between methods doesn't show that they're right.", "quantities": [{"quantity": "the energy of the equation, per molecule, in eV", "members": [{"member": "R–COOH → RCOO* + ½ H₂", "rev-vdW-DF2": -1.7, "r²SCAN+rVV10": -1.95, "optB88-vdW": -1.99, "BEEF-vdW": -1.44}, {"member": "R–PO(OH)₂ → RPO₃H* + ½ H₂", "rev-vdW-DF2": -2.19, "r²SCAN+rVV10": -2.59, "optB88-vdW": -2.51, "BEEF-vdW": -1.71}, {"member": "R–SH → RS* + ½ H₂", "rev-vdW-DF2": -2.66, "r²SCAN+rVV10": -2.95, "optB88-vdW": -2.78, "BEEF-vdW": -2.28}], "agreement": {"margin": 0.1, "r²SCAN+rVV10 against rev-vdW-DF2": {"on_each_member's_sign": {"agree": 3, "disagree": 0}, "on_each_pair's_order": {"agree": 3, "disagree": 0}, "mean_difference": -0.313, "mean_absolute_difference_as_percent_of_the_mean_size": 14.4, "mean_absolute_difference_in_changes_between_members_as_percent_of_their_mean_size": 15.6}, "optB88-vdW against rev-vdW-DF2": {"on_each_member's_sign": {"agree": 3, "disagree": 0}, "on_each_pair's_order": {"agree": 3, "disagree": 0}, "mean_difference": -0.243, "mean_absolute_difference_as_percent_of_the_mean_size": 11.1, "mean_absolute_difference_in_changes_between_members_as_percent_of_their_mean_size": 20.8}, "BEEF-vdW against rev-vdW-DF2": {"on_each_member's_sign": {"agree": 3, "disagree": 0}, "on_each_pair's_order": {"agree": 3, "disagree": 0}, "mean_difference": 0.373, "mean_absolute_difference_as_percent_of_the_mean_size": 17.1, "mean_absolute_difference_in_changes_between_members_as_percent_of_their_mean_size": 22.9}}}, {"quantity": "the change of work function, in eV"}]}